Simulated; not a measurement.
{"formula": "Ra2GdSbO6", "space_group": "Fm-3m", "property": "magnetic ground state among collinear orders", "method": {"name": "r²SCAN", "program": "dft", "known_error": "On compounds whose moments are Gd's in our tests, it told rightly whether a magnet has a net moment or is an antiferromagnet in 74 of 88, and gave a net moment to 14 of the 68 antiferromagnets."}, "notes": ["The moments are spins alone, and a site's is that within a sphere whose radius is about 0.4 of its atom's shortest bond.", "The values with spin–orbit coupling rest on a further run, with no atom moved and the spins started along c. All the others leave it out.", "Nearly all the compounds of Ra from which the hull is built are copies of like elements' compounds, so a missing competing phase is likelier than usual.", "The gap in r²SCAN is typically 20 to 30% too narrow, by our tests."], "caution": "Some of these results are doubtful; see the notes after them.", "structure": {"cell": {"a": 8.578}, "sites": [["Ra", "8c", 0.25, 0.25, 0.25], ["Gd", "4a", 0, 0, 0], ["Sb", "4b", 0.5, 0.5, 0.5], ["O", "24e", 0.2661, 0, 0]], "relaxed_in": "r²SCAN", "starting_structure": "a guess, made by putting other elements into another crystal's structure, with its cell estimated from like compounds, by learned potentials and a fit to DFT's volumes"}, "values": {"magnetic_order": "ferromagnetic", "kind_of_order_is_decided_in_this_method": false, "net_moment_μB_per_formula_unit": 7.0, "magnetisation_T": 0.52, "site_moments_μB": {"Gd": 6.84}, "with_spin_orbit": {"sizes_of_spin_moments_μB": {"Gd": 6.81}, "net_spin_moment_μB_per_formula_unit": 6.97}, "without_it_on_the_same_k_points": {"sizes_of_spin_moments_μB": {"Gd": 6.84}, "net_spin_moment_μB_per_formula_unit": 7.0}, "list_of_orders": [{"order": "spins opposed in 2/3 of the Gd–Gd pairs at 6.07 Å", "energy_meV_per_magnetic_atom": -0.3}, {"order": "spins opposed in half of the Gd–Gd pairs at 6.07 Å", "energy_meV_per_magnetic_atom": -0.2}, {"order": "parallel spins", "energy_meV_per_magnetic_atom": 0}]}, "ground_state": {"method": "r²SCAN", "program": "dft", "energy_above_hull_meV_per_atom": 0}, "notes_on_the_results": {"notes": ["By their coarse meshes of k-points, the list's energies can be several meV off.", "The lowest orders that were compared lie within 1 meV per magnetic atom of each other, so in this method the crystal would order only below about 10 K, if at all, unless other pairs of spins couple more strongly.", "The magnetic order is undecided, since the lowest states are too close to rank with confidence. One of them has opposed spins and no net moment, and the values are for another.", "No state is clearly lower than this one, of those found from three collinear starts. The list's distances and energies, per Gd, are from rougher runs with fewer k-points, on the structure relaxed from parallel spins. With the full k-points, and relaxed only where that promised a gain, the best other state lies 0.2 meV per Gd lower. That is so slight that parallel spins are shown by convention. The gap depends on the order: in r²SCAN and on the same k-points, another state, with opposed spins and no net moment, has a gap that is 0.09 eV wider."]}}